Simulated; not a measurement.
{"reaction": "Ru(CH2CHCHCH2)(CO)2 + N2O → RuO(CH2CHCHCH2)(CO)2 + N2", "what": "Oxidation in the gas: N2O gives its O to the metal.", "abbreviations": {"CH2CHCHCH2": "butadiene"}, "about": "One reaction of two uncharged molecules in the gas. The first is a precursor for atomic layer or chemical vapour deposition, a fragment of one or the product of its earlier exchanges, and the other a co-reactant, etchant, by-product or radical that it may meet. Such reactions run where doses overlap, and are only analogues of those on a surface. The reaction was listed by rule, so the same pair may react faster in another way, and its molecules may never have been made. Each is taken as a monomer, though some, such as BH3 and many of Al's, dimerise. Formulas show which atoms are joined, and no multiple bonds.", "method": {"program": "PySCF 2.15.1, in Gaussian basis sets with density fitting. Elements beyond Kr have scalar-relativistic core potentials, and lighter ones no relativity.", "search": "The learned potential OrbMol-v2 searched each molecule's shapes, conformers and spins. It sought the path from random guesses with the bonds half made, and by drawing the free molecules together, and followed each saddle down on both sides. Isomers of one complex are taken to interconvert freely.", "structures": "The lowest few forms of each molecule and the lowest path's saddles were relaxed in ωB97X-D3(BJ), in def2-TZVP with def2-SVP on C and H. So were that path's intermediates, and the reactants' complex and the deepest one where the potential binds them by over 34 kJ/mol, in one whole spin. That functional also gave the harmonic vibrations (by finite differences), the dipoles, the Mayer bond orders and the Hirshfeld charges, whose free atoms are spherical, spin-restricted Hartree–Fock ones.", "energies": "Single points on those structures in def2-TZVPD, with no counterpoise correction. ωB97M-V is the main method, and each molecule has the spin that is lowest in it. Open shells are unrestricted, and so is a singlet saddle, pair's complex or molecule with a partly filled d shell, where ωB97X-D3(BJ) finds that lower. Those states were tested for stability only in that functional, from which the others start. The d⁰ molecules of Cr, Ru and Os were tested too, unless a doubt says otherwise, but are taken as open shells only where all four functionals prefer that by 8 kJ/mol or more, since exact exchange favours it. Other singlet molecules are restricted and untested. r²SCAN has no exact exchange, and usually puts barriers too low. Spin–orbit coupling is left out, but for the levels of free O, OH and halogen atoms, which are from separate first-order PBE0 runs in our DFT code.", "CCSD(T)": "On restricted Hartree–Fock orbitals with a frozen core, in def2-TZVPP, plus MP2's change on going to def2-QZVPP. It isn't extrapolated to a complete basis. Transition metals' outer s and p shells, and the d shells of Ga to Br and In to I, are correlated in these valence bases with no counterpoise correction, which overbinds their saddles and complexes (by up to 26 kJ/mol, or 39%, in a few tests in MP2).", "thermal_terms": "Ideal gases at 1 bar, of rigid rotors with unscaled harmonic vibrations, each in one conformer. The entropy of modes under about 100 cm⁻¹ is damped by Grimme's formula. All the methods share these terms.", "rates": "Transition-state theory from the free reactants over each saddle, with Eckart's tunnelling. That is in series with their meeting, as hard spheres 5 Å across, and with the products' parting, by detailed balance with such a meeting (or for a single product, with its falling apart at kT/h). They're forward rates, in the limit of high pressure, with any complex in a steady state. An error of 10 kJ/mol changes one eightfold at 300 °C. The shared entropies' error can be tenfold too, and isn't in the spread."}, "known_errors": ["Against measurements on small molecules, ωB97M-V missed three of our five marks. Its reaction enthalpies are off by 7 kJ/mol on average (8%) in 27 cases with no transition metal, which passed, and by 20 (24%) in 14 with one, which missed. Its 16 rates of abstraction are off threefold on average, which passed. Its 12 other rates are off twentyfold, and their changes between like cases by 106%, which missed. The worst are its only two of transition metals: Ti(NMe2)4 with NH3 is ten million times too slow, for no known reason, and Fe(CO)4 with H2, which changes spin, 20,000 times too fast. Its 20 activation energies are off by 7 kJ/mol (42%), which missed. In that order CCSD(T), which lacks that Ti case, is off by 6%, 16%, elevenfold, eightfold and 21%. Four more cases have no calculated rate. Nearly all the rates are of silanes and germanes, and none is of Mo, W, Ru, Rh or Ir, nor of an exchange between centres, a silylation, an addition to an oxo or a transfer of O.", "In 47 random cases with a rate, most of them small, a separate search from other random starts gave one over ten times higher in 1 (2%), by 300,000 times, and over ten times lower in 2.", "DFT refines only the potential's lowest saddle for a stage, unless that fails. "], "molecules": {"Ru(CH2CHCHCH2)(CO)2": {"spin": "singlet", "charges_e": ["Ru +0.31"], "dipole_D": 2.43, "symmetry_number": 1}, "N2O": {"spin": "singlet", "reacting_bonds": ["N–O 1.18 Å, order 1.74"], "charges_e": ["N +0.22"], "dipole_D": 0.16, "symmetry_number": 1}, "RuO(CH2CHCHCH2)(CO)2": {"spin": "singlet", "other_spins_over_it_kJ_mol": {"triplet": {"ωB97M-V": 9.6, "PW6B95-D3(BJ)": 18.0, "PBE0-D3(BJ)": 22.4, "r²SCAN-D4": 31.5}}, "reacting_bonds": ["Ru–O 1.71 Å, order 1.68"], "charges_e": ["Ru +0.45"], "dipole_D": 4.26, "symmetry_number": 1}, "N2": {"spin": "singlet", "dipole_D": 0.0, "symmetry_number": 2}}, "reaction_enthalpy_at_298_K_kJ_mol": {"ωB97M-V": -97.8, "PW6B95-D3(BJ)": -84.2, "PBE0-D3(BJ)": -73.7, "r²SCAN-D4": -101.5, "CCSD(T)": -130.4, "range": "56.7 kJ/mol, 58% of their mean size", "signs": "agree"}, "of_which_zero_point_kJ_mol": -9.6, "reaction_entropy_at_298_K_J_mol_K": 16.7, "ωB97M-V_reaction_free_energy_at_1_bar_kJ_mol": {"100 °C": -103.7, "200 °C": -105.1, "300 °C": -106.6, "400 °C": -108.0}, "paths": [{"whole_spin": "singlet", "tries": 693, "path": "The lowest found. A lower one may exist.", "stages": [{"saddle_between": "the reactants' complex and the products' complex, by descents on the potential, whose saddle is like this one", "imaginary_mode_cm-1": "843i", "enthalpy_over_the_free_reactants_at_298_K_kJ_mol": {"ωB97M-V": 117.1, "PW6B95-D3(BJ)": 124.5, "PBE0-D3(BJ)": 130.4, "r²SCAN-D4": 97.4, "range": "33.0 kJ/mol, 28% of their mean size", "signs": "agree"}, "of_which_zero_point_kJ_mol": -7.0, "entropy_at_298_K_J_mol_K": -139.5, "parting": ["N–O 1.59 Å, order 0.61"], "forming": ["Ru–O 2.00 Å, order 0.68"], "charge_on_the_first_reactants_atoms_e": 0.07, "structure_Å": "Ru 0.00 0.00 0.00; C -0.04 -1.36 -1.65; H -1.06 -1.67 -1.89; H 0.57 -1.16 -2.54; C 0.63 -1.99 -0.53; H 1.68 -2.28 -0.56; C -0.11 -2.08 0.68; H 0.40 -2.37 1.60; C -1.43 -1.55 0.71; H -1.90 -1.43 1.69; H -2.12 -1.73 -0.12; C -1.32 1.16 -0.75; O -2.12 1.77 -1.29; C 1.47 0.98 -0.69; O 2.35 1.57 -1.12; N 1.75 1.89 3.14; N 1.00 1.19 2.76; O -0.22 0.86 1.80"}]}], "rates": {"°C": [100, 200, 300, 400], "log10_rate_constant_cm3_per_molecule_and_s": {"ωB97M-V": [-30.0, -26.5, -24.2, -22.5], "PW6B95-D3(BJ)": [-31.0, -27.3, -24.8, -23.1], "PBE0-D3(BJ)": [-31.8, -27.9, -25.4, -23.5], "r²SCAN-D4": [-27.2, -24.3, -22.4, -21.0], "range": [4.6, 3.6, 3.0, 2.5]}, "ωB97M-V_log10_chance_per_collision": [-20.5, -17.1, -14.8, -13.2], "ωB97M-V_limited_at_300_°C_by": "a saddle", "ωB97M-V_tunnelling_factor_at_the_highest_saddle": [1.6, 1.3, 1.2, 1.2]}, "doubts": ["N2O's saddles are easily missed. In 49 such reactions of carbonyls, half as many tries again raised three rates (6%) by two to six powers of ten, so a far faster path may exist."], "run_times": ["search over shapes, conformers and spins, with the learned potential OrbMol-v2, 4 runs (2 to 16 atoms): 12 to 225 s each on 4 vCPUs (AMD EPYC, Intel Xeon).", "ωB97X-D3(BJ) relaxations and vibrations, and single points in four functionals, in PySCF (15 atoms): 1,144 s on 8 vCPUs (AMD EPYC).", "ωB97X-D3(BJ) relaxations and vibrations, and single points in four functionals, in PySCF, 2 runs (2 to 3 atoms): 9 to 39 s each on 4 vCPUs (AMD EPYC).", "ωB97X-D3(BJ) relaxations and vibrations, and single points in four functionals, in PySCF (16 atoms): 3,864 s on 16 vCPUs (AMD EPYC).", "search for a reaction's path, with the learned potential OrbMol-v2, 3 runs (18 atoms): 1,356 to 1,527 s each on 16 vCPUs (AMD EPYC).", "ωB97X-D3(BJ) saddle search and vibrations, and single points in four functionals, in PySCF (18 atoms): 4,568 s on 16 vCPUs (AMD EPYC).", "ωB97X-D3(BJ) relaxation of a complex, its vibrations, and single points in four functionals, in PySCF (18 atoms): 1,745 s on 16 vCPUs (AMD EPYC).", "CCSD(T) in a triple-zeta basis, and MP2 in that and a quadruple-zeta one, in PySCF, 2 runs (15 to 16 atoms): 4,381 to 6,205 s each on 32 vCPUs (AMD EPYC, Intel Xeon).", "CCSD(T) in a triple-zeta basis, and MP2 in that and a quadruple-zeta one, in PySCF, 2 runs (2 to 3 atoms): 11 to 19 s each on 4 vCPUs (AMD EPYC)."]}